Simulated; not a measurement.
{"formula": "Sc6Ni16Ga7", "space_group": "Fm-3m", "property": "Bader charges", "method": {"name": "r²SCAN, with Bader's analysis of the density", "program": "our DFT code", "known_error": "In our tests on over 100 crystals, our DFT code's and VASP's mean charges of an element differed by 0.01 e in the median, and by about 0.3 e at most, in perchlorates, where our DFT code's match a calculation with all the electrons."}, "notes": ["Sites are numbered by element in the order of the structure's list, and are given only where an element's atoms differ by 0.05 e or more.", "A Bader charge is not an oxidation state: in a salt it's usually smaller, and in an alloy it also counts how the atoms share the space.", "Our own script averages the atoms' charges, and gives any maximum of the density on a bond between two like atoms of a non-metal or metalloid to those atoms.", "Electrons between the atoms, as in an electride, count as an atom's unless the density has a maximum there."], "structure": {"cell": {"a": 11.603}, "sites": [["Sc", "24e", 0.2837, 0, 0], ["Ni", "32f", 0.1216, 0.1216, 0.1216], ["Ni", "32f", 0.3294, 0.3294, 0.3294], ["Ga", "4a", 0, 0, 0], ["Ga", "24d", 0, 0.25, 0.25]], "relaxed_in": "r²SCAN", "starting_structure": "a guess, made by putting other elements into another crystal's structure, and relaxing or resizing it with learned potentials"}, "values": {"mean_charges_e": {"Sc": 1.55, "Ni": -0.58, "Ga": -0.01}, "charges_of_unlike_sites_e": {"Ni1": -0.48, "Ni2": -0.67, "Ga1": 0.11, "Ga2": -0.03}, "mean_basin_volumes_Å3": {"Sc": 11.5, "Ni": 14.3, "Ga": 13.3}}, "ground_state": {"method": "r²SCAN", "program": "our DFT code", "energy_above_hull_meV_per_atom": 0, "magnetic_order": "none"}, "run_times": {"this_property": ["Our DFT code, r²SCAN single point with Bader charges (29 atoms, 6×6×6 k-mesh): 73 s on 4 vCPUs (AMD EPYC)."]}}